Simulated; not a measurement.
{"series": "Adsorption of XeF2 on the Cl-ended (100) faces of Si and Ge", "what_changes": "the share of Ge", "about": "These values are gathered from the members' own records, and the series may have further members that aren't given here. A pair of members is compared in the methods that have both. The methods disagree on it if two put it in opposite orders, each by more than any stated margin, and it's otherwise too close to tell if one is within that margin. Signs are counted likewise. A percentage is null where the mean size is within the margin. Agreement between methods doesn't show that they're right.", "quantities": [{"quantity": "adsorption energy, in eV", "methods_and_checks": ["Plane-wave PAW DFT, with one adsorbate in a periodic slab's cell. A learned potential proposed the poses, r²SCAN+rVV10 relaxed the best, and the other functionals took its lowest structure, which they relaxed again on metals and left as it was elsewhere, so another form may be lower in them. Each value is for the lowest structure found in which the adsorbate stays whole, counted from the clean slab and the free adsorbate, and is negative for binding. A member that reacted in every start, or in effect in its lowest structure, is missing. Reactions weren't searched for and no barrier was calculated, so a member with no remark on a lower product may be only metastable too. Members can also differ in their cell, as each one's coverage shows, and unlike surfaces in their slab's thickness and in how fully they're ended."], "members": [{"member": "Si(100)-(2×1), with one Cl on each dimer atom", "note": "0.8 per nm²; no bond to the surface; the search also met a lower product of a reaction, at -6.37 eV in r²SCAN+rVV10; its class is unchecked against measurements", "r²SCAN+rVV10": -0.29, "rev-vdW-DF2": -0.19, "RPBE-D3": 0.0, "HSE06-D3": -0.22, "ωB97M-V": -0.39}, {"member": "Si₀.₅Ge₀.₅(100)-(2×1), with one Cl on each dimer atom", "note": "0.8 per nm²; no bond to the surface; the search also met a lower product of a reaction, at -5.23 eV in r²SCAN+rVV10; its class is unchecked against measurements", "r²SCAN+rVV10": -0.43, "rev-vdW-DF2": -0.33, "RPBE-D3": -0.18, "HSE06-D3": -0.36, "ωB97M-V": -0.52}, {"member": "Ge(100)-(2×1), with one Cl on each dimer atom", "note": "0.8 per nm²; no bond to the surface; the search also met a lower product of a reaction, at -5.19 eV in r²SCAN+rVV10; its class is unchecked against measurements", "r²SCAN+rVV10": -0.49, "rev-vdW-DF2": -0.38, "RPBE-D3": -0.25, "HSE06-D3": -0.42, "ωB97M-V": -0.58}], "agreement": {"margin": 0.05, "all methods": {"on_each_member's_sign": {"agree": 2, "disagree": 0, "too_close_to_tell": 1}, "on_each_pair's_order": {"agree": 2, "disagree": 0, "too_close_to_tell": 1}}, "rev-vdW-DF2 against r²SCAN+rVV10": {"on_each_member's_sign": {"agree": 3, "disagree": 0}, "on_each_pair's_order": {"agree": 2, "disagree": 0, "too_close_to_tell": 1}, "mean_difference": 0.103, "mean_absolute_difference_as_percent_of_the_mean_size": 25.6, "mean_absolute_difference_in_changes_between_members_as_percent_of_their_mean_size": 5.0}, "RPBE-D3 against r²SCAN+rVV10": {"on_each_member's_sign": {"agree": 2, "disagree": 0, "too_close_to_tell": 1}, "on_each_pair's_order": {"agree": 3, "disagree": 0}, "mean_difference": 0.26, "mean_absolute_difference_as_percent_of_the_mean_size": 64.5, "mean_absolute_difference_in_changes_between_members_as_percent_of_their_mean_size": 25.0}, "HSE06-D3 against r²SCAN+rVV10": {"on_each_member's_sign": {"agree": 3, "disagree": 0}, "on_each_pair's_order": {"agree": 3, "disagree": 0}, "mean_difference": 0.07, "mean_absolute_difference_as_percent_of_the_mean_size": 17.4, "mean_absolute_difference_in_changes_between_members_as_percent_of_their_mean_size": 0.0}, "ωB97M-V against r²SCAN+rVV10": {"on_each_member's_sign": {"agree": 3, "disagree": 0}, "on_each_pair's_order": {"agree": 3, "disagree": 0}, "mean_difference": -0.0933, "mean_absolute_difference_as_percent_of_the_mean_size": 23.1, "mean_absolute_difference_in_changes_between_members_as_percent_of_their_mean_size": 5.0}}}]}